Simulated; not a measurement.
{"formula": "Ni6Ge2Sb", "space_group": "P-62m", "property": "orbital make-up of the electronic states", "method": {"name": "r²SCAN, with Löwdin's projections of the states", "program": "our DFT code", "known_error": "In our tests on 61 crystals, our DFT code and VASP agreed within 0.05 eV on a centre and 1 point on a share nine times in ten, but another choice of orbitals often changes a share by 10 to 60% of itself, and typically moves a centre by 0.1 eV, or by 0.3 for an early metal's d and 0.7 for a metal's p."}, "notes": ["Our DFT code projects the states on free atoms' orbitals, made orthogonal by Löwdin's method, and our own script averages over energy, so counts and shares are approximate.", "A shell's centre is the mean energy of the middle 80% of its filled states, over all its element's atoms, and its marks are the means around their 10% and 90% points. Its count includes its share of the bonds, so a formally empty shell has one too.", "Energies are from the Fermi level, and states are counted down to −12 eV, or −17 for Ge 4s, Ge 4p, Sb 5s and Sb 5p. A shell may have gaps between its marks, so its centre is a mean and needn't be a level. Weight in a distant band can pull a mark far out, and the centre too.", "Densities of states are of both spins, and are converged to about 5%, except beside narrow peaks and in dips. Those at the Fermi level are averaged over about 0.1 eV, so beside a steep edge they take in its tail.", "The rest of the states lies in shells that aren't named, such as most elements' outer s, or in no orbital, as between the atoms. Most metals' empty p shells aren't projected on, so their neighbours' counts and shares take in part of that weight.", "These states are calculated without spin–orbit coupling, which would split Sb 5p."], "values": {"filled_shells": {"Ni 3d": {"electrons_per_atom": 8.9, "centre_eV": -2.0, "lower_mark_eV": -3.8, "upper_mark_eV": -0.9}, "Ge 4s": {"electrons_per_atom": 1.5, "centre_eV": -9.77, "lower_mark_eV": -11.6, "upper_mark_eV": -4.7}, "Ge 4p": {"electrons_per_atom": 3.1, "centre_eV": -4.52, "lower_mark_eV": -7.5, "upper_mark_eV": -1.7}, "Sb 5s": {"electrons_per_atom": 1.6, "centre_eV": -11.13, "lower_mark_eV": -13.3, "upper_mark_eV": -5.1}, "Sb 5p": {"electrons_per_atom": 3.6, "centre_eV": -5.29, "lower_mark_eV": -8.2, "upper_mark_eV": -2.0}}, "states_at_the_fermi_level_per_eV_per_atom": 0.32, "mean_states_per_eV_per_atom_in_ranges_from_the_fermi_level": {"−1.5 to 0 eV": 1.64, "−0.3 to 0 eV": 0.32, "0 to 0.3 eV": 0.28, "0 to 1.5 eV": 0.37}, "shares_at_the_fermi_level_percent": {"Ni 3d": 67, "Ge 4p": 15, "Sb 5p": 7, "Ge 4s": 3, "Sb 5s": 1, "the rest": 7}, "states_at_the_fermi_level_per_eV_per_atom_of_its_element": {"Ni 3d": 0.32, "Ge 4s": 0.044, "Ge 4p": 0.21, "Sb 5s": 0.03, "Sb 5p": 0.2}}, "structure": {"cell": {"a": 6.651, "c": 2.956}, "sites": [["Ni", "3f", 0.3062, 0, 0], ["Ni", "3g", 0.6198, 0, 0.5], ["Ge", "2c", "1/3", "2/3", 0], ["Sb", "1b", 0, 0, 0.5]], "relaxed_in": "r²SCAN", "starting_structure": "a guess, made by putting other elements into another crystal's structure, and relaxing or resizing it with learned potentials"}, "ground_state": {"method": "r²SCAN", "program": "our DFT code", "energy_above_hull_meV_per_atom": 115, "magnetic_order": "none"}, "notes_on_the_results": {"notes": ["Within 1.5 eV of the Fermi level the density of states, per eV and atom and averaged over about 0.1 eV, is highest (3.36) at −1.20 eV. It stays above half of that from −1.53 to −0.83 eV, which reaches beyond those 1.5 eV. Within 1.5 eV of the Fermi level it is lowest (0.28) at +0.10 eV."]}, "run_times": {"this_property": ["Our DFT code, r²SCAN single point with density of states (9 atoms, 432 k-points, 3,168-point k-mesh for the density of states): 97 s on 4 vCPUs (Intel Xeon)."]}}